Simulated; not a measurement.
{"formula": "La2MoO4(SeO3)2", "space_group": "P-1", "property": "band gap", "method": {"name": "HSE06, without phonons or spin–orbit coupling, but for the values that name the coupling", "program": "dft"}, "notes": ["HSE06's band edges were sought on its k-mesh, at points where the ground state's bands lie at or near their edges, and where its own levels pointed to a narrower gap. So a place that symmetry doesn't fix is usually taken from those bands, and is only rough.", "Coordinates of k are in the reciprocal axes of the conventional cell."], "structure": {"cell": {"a": 5.432, "b": 7.011, "c": 12.896, "alpha": 85.46, "beta": 83.98, "gamma": 70.07}, "sites": [["La", "2i", 0.0827, 0.3857, 0.3525], ["La", "2i", 0.168, 0.1965, 0.0483], ["Mo", "2i", 0.3606, 0.7784, 0.4423], ["Se", "2i", 0.2631, 0.9273, 0.7774], ["Se", "2i", 0.3944, 0.6035, 0.1323], ["O", "2i", 0.1211, 0.7422, 0.7788], ["O", "2i", 0.147, 0.6283, 0.4681], ["O", "2i", 0.1528, 0.9917, 0.9032], ["O", "2i", 0.1757, 0.0214, 0.3953], ["O", "2i", 0.1818, 0.6636, 0.2387], ["O", "2i", 0.1892, 0.5585, 0.0472], ["O", "2i", 0.3646, 0.3397, 0.6436], ["O", "2i", 0.4167, 0.2141, 0.2043], ["O", "2i", 0.4319, 0.8291, 0.0825], ["O", "2i", 0.4728, 0.7869, 0.5646]], "relaxed_in": "r²SCAN", "starting_structure": "a guess, made by putting other elements into another crystal's structure, and relaxing or resizing it with learned potentials"}, "values": {"band_gap_eV": 4.59, "gap_type": "indirect, but nearly direct", "valence_top_at": "near k = (0.18, 0.08, −0.01)", "conduction_bottom_at": "near k = (0.07, −0.25, 0.36)", "least_direct_gap_eV": 4.62, "least_direct_gap_at": "Γ", "band_gap_with_spin_orbit_eV": 4.59}, "ground_state": {"method": "r²SCAN", "program": "dft", "energy_above_hull_meV_per_atom": 0, "band_gap_eV": 3.64, "magnetic_order": "none"}, "notes_on_the_results": {"notes": ["Spin–orbit coupling doesn't change the gap in r²SCAN on this structure, and so is taken not to change HSE06's."], "on_the_method": {"known_error": "In our tests on 35 oxides of early transition metals to which it gave over 4 eV, HSE06's gap was always wider than the measured one, mostly an edge of absorption, by 1.0 eV on average."}}, "run_times": {"this_property": ["HSE06 single point with band energies (30 atoms, 16 k-points, bands at 8 k-points): 68 s on 16 vCPUs (Intel Xeon).", "r²SCAN+SOC single point with band energies (30 atoms, 24 k-points, with a search for the band edges over many further k-points): 69 s on 16 vCPUs (Intel Xeon).", "Together these used 37 vCPU-minutes.", "Of these, the runs added for a study of the band edges with spin–orbit coupling (methods run: r²SCAN+SOC) used 18 vCPU-minutes.", "A calculation may also rest on runs that weren't added for it."]}}